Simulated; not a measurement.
{"series": "The (111) films of Au (fcc)", "what_changes": "the thickness", "about": "These values are gathered from the members' own records, and the series may have further members that aren't given here. A pair of members is compared in the methods that have both. The methods disagree on it if two put it in opposite orders, each by more than any stated margin, and it's otherwise too close to tell if one is within that margin. Signs are counted likewise. A percentage is null where the mean size is within the margin. Agreement between methods doesn't show that they're right.", "quantities": [{"quantity": "the ballistic conductance per area along [10-1], in 1/(fΩ m²)", "methods_and_checks": ["Plane-wave DFT in VASP, for perfect, free-standing cuts through the crystal, relaxed in r²SCAN in their shortest repeat, and scaled to each other method's lattice. PBEsol+SOC has spin–orbit coupling. Sizes are nominal. The ballistic conductance counts the open channels at 300 K, and isn't a resistivity. It hasn't been checked against measurements."], "members": [{"member": "0.24 nm, of Au", "r²SCAN": 1.01, "PBEsol": 1.05, "RPBE": 0.975, "PBEsol+SOC": 1.05}, {"member": "0.48 nm, of Au2", "r²SCAN": 0.987, "PBEsol": 1.02, "RPBE": 0.952, "PBEsol+SOC": 1.02}, {"member": "0.71 nm, of Au3", "r²SCAN": 0.967, "PBEsol": 0.998, "RPBE": 0.931, "PBEsol+SOC": 1.0}, {"member": "0.95 nm, of Au4", "r²SCAN": 0.951, "PBEsol": 0.965, "RPBE": 0.917, "PBEsol+SOC": 0.957}, {"member": "1.19 nm, of Au5", "r²SCAN": 0.935, "PBEsol": 0.94, "RPBE": 0.906, "PBEsol+SOC": 0.948}, {"member": "1.43 nm, of Au6", "r²SCAN": 0.914, "PBEsol": 0.938, "RPBE": 0.885, "PBEsol+SOC": 0.943}, {"member": "1.91 nm, of Au8", "r²SCAN": 0.907, "PBEsol": 0.939, "RPBE": 0.874, "PBEsol+SOC": 0.943}, {"member": "2.38 nm, of Au10", "r²SCAN": 0.91, "PBEsol": 0.928, "RPBE": 0.875, "PBEsol+SOC": 0.926}, {"member": "3.10 nm, of Au13", "r²SCAN": 0.901, "PBEsol": 0.923, "RPBE": 0.867, "PBEsol+SOC": 0.922}, {"member": "4.05 nm, of Au17", "r²SCAN": 0.89, "PBEsol": 0.91, "RPBE": 0.857, "PBEsol+SOC": 0.908}, {"member": "5.00 nm, of Au21", "r²SCAN": 0.889, "PBEsol": 0.908, "RPBE": 0.859, "PBEsol+SOC": 0.904}], "agreement": {"margin": 0.03, "all methods": {"on_each_member's_sign": {"agree": 11, "disagree": 0}, "on_each_pair's_order": {"agree": 28, "disagree": 0, "too_close_to_tell": 27}}, "PBEsol against r²SCAN": {"on_each_member's_sign": {"agree": 11, "disagree": 0}, "on_each_pair's_order": {"agree": 29, "disagree": 0, "too_close_to_tell": 26}, "mean_difference": 0.0235, "mean_absolute_difference_as_percent_of_the_mean_size": 2.5, "mean_absolute_difference_in_changes_between_members_as_percent_of_their_mean_size": 24.6}, "RPBE against r²SCAN": {"on_each_member's_sign": {"agree": 11, "disagree": 0}, "on_each_pair's_order": {"agree": 32, "disagree": 0, "too_close_to_tell": 23}, "mean_difference": -0.033, "mean_absolute_difference_as_percent_of_the_mean_size": 3.5, "mean_absolute_difference_in_changes_between_members_as_percent_of_their_mean_size": 6.1}, "PBEsol+SOC against r²SCAN": {"on_each_member's_sign": {"agree": 11, "disagree": 0}, "on_each_pair's_order": {"agree": 30, "disagree": 0, "too_close_to_tell": 25}, "mean_difference": 0.0236, "mean_absolute_difference_as_percent_of_the_mean_size": 2.5, "mean_absolute_difference_in_changes_between_members_as_percent_of_their_mean_size": 27.7}}}, {"quantity": "the ballistic conductance per area along [1-21], in 1/(fΩ m²)", "methods_and_checks": ["Plane-wave DFT in VASP, for perfect, free-standing cuts through the crystal, relaxed in r²SCAN in their shortest repeat, and scaled to each other method's lattice. PBEsol+SOC has spin–orbit coupling. Sizes are nominal. The ballistic conductance counts the open channels at 300 K, and isn't a resistivity. It hasn't been checked against measurements."], "members": [{"member": "0.24 nm, of Au", "r²SCAN": 0.921, "PBEsol": 0.948, "RPBE": 0.888, "PBEsol+SOC": 0.952}, {"member": "0.48 nm, of Au2", "r²SCAN": 0.916, "PBEsol": 0.94, "RPBE": 0.885, "PBEsol+SOC": 0.941}, {"member": "0.71 nm, of Au3", "r²SCAN": 0.898, "PBEsol": 0.919, "RPBE": 0.868, "PBEsol+SOC": 0.92}, {"member": "0.95 nm, of Au4", "r²SCAN": 0.879, "PBEsol": 0.882, "RPBE": 0.851, "PBEsol+SOC": 0.879}, {"member": "1.19 nm, of Au5", "r²SCAN": 0.862, "PBEsol": 0.867, "RPBE": 0.838, "PBEsol+SOC": 0.878}, {"member": "1.43 nm, of Au6", "r²SCAN": 0.845, "PBEsol": 0.867, "RPBE": 0.819, "PBEsol+SOC": 0.874}, {"member": "1.91 nm, of Au8", "r²SCAN": 0.841, "PBEsol": 0.869, "RPBE": 0.812, "PBEsol+SOC": 0.872}, {"member": "2.38 nm, of Au10", "r²SCAN": 0.844, "PBEsol": 0.859, "RPBE": 0.812, "PBEsol+SOC": 0.859}, {"member": "3.10 nm, of Au13", "r²SCAN": 0.836, "PBEsol": 0.856, "RPBE": 0.806, "PBEsol+SOC": 0.856}, {"member": "4.05 nm, of Au17", "r²SCAN": 0.827, "PBEsol": 0.846, "RPBE": 0.798, "PBEsol+SOC": 0.846}, {"member": "5.00 nm, of Au21", "r²SCAN": 0.827, "PBEsol": 0.844, "RPBE": 0.799, "PBEsol+SOC": 0.842}], "agreement": {"margin": 0.03, "all methods": {"on_each_member's_sign": {"agree": 11, "disagree": 0}, "on_each_pair's_order": {"agree": 24, "disagree": 0, "too_close_to_tell": 31}}, "PBEsol against r²SCAN": {"on_each_member's_sign": {"agree": 11, "disagree": 0}, "on_each_pair's_order": {"agree": 25, "disagree": 0, "too_close_to_tell": 30}, "mean_difference": 0.0183, "mean_absolute_difference_as_percent_of_the_mean_size": 2.1, "mean_absolute_difference_in_changes_between_members_as_percent_of_their_mean_size": 22.8}, "RPBE against r²SCAN": {"on_each_member's_sign": {"agree": 11, "disagree": 0}, "on_each_pair's_order": {"agree": 30, "disagree": 0, "too_close_to_tell": 25}, "mean_difference": -0.0291, "mean_absolute_difference_as_percent_of_the_mean_size": 3.4, "mean_absolute_difference_in_changes_between_members_as_percent_of_their_mean_size": 7.5}, "PBEsol+SOC against r²SCAN": {"on_each_member's_sign": {"agree": 11, "disagree": 0}, "on_each_pair's_order": {"agree": 27, "disagree": 0, "too_close_to_tell": 28}, "mean_difference": 0.0203, "mean_absolute_difference_as_percent_of_the_mean_size": 2.3, "mean_absolute_difference_in_changes_between_members_as_percent_of_their_mean_size": 25.5}}}, {"quantity": "the excess energy over the bulk and any surplus element, for the nominal surface, as a mean of both faces, in J/m²", "methods_and_checks": ["Plane-wave DFT in VASP, for perfect, free-standing cuts through the crystal, relaxed in r²SCAN in their shortest repeat, and scaled to each other method's lattice. PBEsol+SOC has spin–orbit coupling. Sizes are nominal. The ballistic conductance counts the open channels at 300 K, and isn't a resistivity. It hasn't been checked against measurements."], "members": [{"member": "0.24 nm, of Au", "r²SCAN": 0.66, "PBEsol": 0.76, "RPBE": 0.32}, {"member": "0.48 nm, of Au2", "r²SCAN": 0.86, "PBEsol": 0.98, "RPBE": 0.5}, {"member": "0.71 nm, of Au3", "r²SCAN": 0.88, "PBEsol": 0.99, "RPBE": 0.53}, {"member": "0.95 nm, of Au4", "r²SCAN": 0.88, "PBEsol": 0.99, "RPBE": 0.52}, {"member": "1.19 nm, of Au5", "r²SCAN": 0.87, "PBEsol": 0.98, "RPBE": 0.52}, {"member": "1.43 nm, of Au6", "r²SCAN": 0.87, "PBEsol": 0.99, "RPBE": 0.52}, {"member": "1.91 nm, of Au8", "r²SCAN": 0.87, "PBEsol": 0.98, "RPBE": 0.51}, {"member": "2.38 nm, of Au10", "r²SCAN": 0.87, "PBEsol": 0.98, "RPBE": 0.51}, {"member": "3.10 nm, of Au13", "r²SCAN": 0.86, "PBEsol": 0.98, "RPBE": 0.51}, {"member": "4.05 nm, of Au17", "r²SCAN": 0.87, "PBEsol": 0.98, "RPBE": 0.51}, {"member": "5.00 nm, of Au21", "r²SCAN": 0.86, "PBEsol": 0.98, "RPBE": 0.51}], "agreement": {"margin": 0.03, "all methods": {"on_each_member's_sign": {"agree": 11, "disagree": 0}, "on_each_pair's_order": {"agree": 10, "disagree": 0, "too_close_to_tell": 45}}, "PBEsol against r²SCAN": {"on_each_member's_sign": {"agree": 11, "disagree": 0}, "on_each_pair's_order": {"agree": 10, "disagree": 0, "too_close_to_tell": 45}, "mean_difference": 0.113, "mean_absolute_difference_as_percent_of_the_mean_size": 13.3, "mean_absolute_difference_in_changes_between_members_as_percent_of_their_mean_size": 15.4}, "RPBE against r²SCAN": {"on_each_member's_sign": {"agree": 11, "disagree": 0}, "on_each_pair's_order": {"agree": 10, "disagree": 0, "too_close_to_tell": 45}, "mean_difference": -0.354, "mean_absolute_difference_as_percent_of_the_mean_size": 41.6, "mean_absolute_difference_in_changes_between_members_as_percent_of_their_mean_size": 16.3}}}]}